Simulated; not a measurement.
{"material": "P-4m2 Ga₂AsP(112) [zincblende (110)] on Pca2₁ Bi₂MoO₆(100)", "family": "junctions of semiconductors and insulators", "design": {"substrate": "Bi2MoO6", "film": "Ga2AsP", "fit": 1}, "method": "One abrupt interface between two stoichiometric slabs in vacuum, at 0 K, with the film strained to the substrate. Indices are on the axes of each space group's standard setting. Each crystal was relaxed beforehand in r²SCAN+rVV10 in VASP. The learned potential PET-MAD ranked its faces and endings, and with D3 chose the arrangement, and but for magnetic metals and some other magnets set the film's thinning and inner displacements and each slab's far face, which DFT holds as they are. r²SCAN+rVV10 in our DFT code (PAW, 480 eV, dipole correction) relaxed up to 6 Å on each side of the interface, and the same atoms of each slab alone, for up to three pairs of endings. The values are those of the pair with the highest work of separation less the cost of its two cuts, which is the potential's less what the bare slabs gain in DFT. Band edges are those of the unstrained bulk crystals in HSE06, plus any spin–orbit shift from r²SCAN in VASP, lined up by the atoms' potentials in each slab's middle, and followed to the interface along any field there.", "check_against_measurements": {"summary": "The valence offsets were compared with published measurements on 103 pairs, whatever face was measured, and the conduction offsets on 40, many of them derived from measured gaps. They were 0.91 and 0.93 eV off (root mean square). Half of the valence offsets were within 0.38 eV, but 19 missed by over 1 eV, and the worst by 3.9 eV. Sorted afterwards, those with a face that is said to be made neutral by a partly filled plane, or with a warning of a field, did no better than predicting no change, and those with a gap of over 6 eV were about 1.2 eV off. The work and the dipole are unchecked. About a fifth of the library was added after this comparison: most of its magnets, ordered alloys and semimetals, every crystal of over 24 atoms, and those with Pr, Nd or a noble gas.", "properties": {"valence offset": {"bar": "missed, with a mean error in a change of 0.92 eV, against a bar of 0.35 and 1.76 for predicting no change", "least_change_taken_as_resolved": "0.95 eV"}, "conduction offset": {"bar": "missed, with a mean error in a change of 0.70 eV, against a bar of 0.35 and 1.42 for predicting no change", "least_change_taken_as_resolved": "0.95 eV"}}}, "warnings": ["Only those faces of Bi₂MoO₆ that have small cells were tried, so it may have one of lower energy.", "Ga₂AsP is a small ordered cell, which stands for a crystal whose mixed atoms are usually disordered. Its gap and band edges may differ from a random one's by a few tenths of an eV.", "Nothing tests how far the two crystals would react in time, or whether this interface could be grown. Other faces, endings or oxygen contents can give very different values."], "caution": "Some of these results are doubtful; see the notes after them.", "substrate": {"formula": "Bi2MoO6", "space_group": "Pca2_1", "lattice_lengths_A": [5.474, 16.184, 5.473], "face": "(100)", "cells_in_the_ending": 1, "outer_planes_before_relaxing": "O₃, O at 0.6 Å, Bi₂O₂ at 1.4 Å, Bi₂Mo₂ at 1.7 Å (the cut goes through a plane of O₆, and leaves it partly filled, with O₃)", "on_the_relaxed_bare_face": "each element's outermost atom lies at a depth of 0.0 Å for O, 1.0 Å for Bi and 1.2 Å for Mo", "hse06_gap_eV": 3.05, "r2scan_rvv10_gap_without_spin_orbit_coupling_eV": 2.25, "spin_orbit_coupling_included": true, "bare_ionisation_energy_eV": 7.82, "bare_electron_affinity_eV": 4.78}, "film": {"formula": "Ga2AsP", "space_group": "P-4m2", "lattice_lengths_A": [3.912, 3.912, 5.561], "face": "(112)", "cells_in_the_ending": 1, "outer_planes_before_relaxing": "Ga₂AsP, Ga₂AsP at 2.0 Å", "on_the_relaxed_bare_face": "each element's outermost atom lies at a depth of 0.0 Å for As, 0.1 Å for P and 0.7 Å for Ga", "note": "The lattice lengths are the unstrained crystal's, and the bare levels the strained film's.", "hse06_gap_eV": 1.76, "r2scan_rvv10_gap_without_spin_orbit_coupling_eV": 1.45, "spin_orbit_coupling_included": true, "bare_ionisation_energy_eV": 5.4, "bare_electron_affinity_eV": 3.64}, "fit": "2 cells of Ga₂AsP(112) on 1 of Bi₂MoO₆(100), with [1-10] along [001], in 88.6 Å² and 222 atoms; the film is strained by +3.1% and −1.1% in the plane and +0.0% along its normal", "values": {"valence_offset_eV": 2.59, "conduction_offset_eV": 1.31, "work_of_separation_J_per_m2": 0.95, "shortest_distance_across_A": 1.93, "interface_dipole_eV": 0.18, "alignment": "staggered (type II), with the lower conduction edge in Bi₂MoO₆ and the higher valence edge in Ga₂AsP"}, "standard_errors": {"work_of_separation_J_per_m2": 0.01, "valence_offset_eV": 0.12, "conduction_offset_eV": 0.12, "interface_dipole_eV": 0.07}, "definitions": {"valence_offset_eV": "The film's valence edge less the substrate's.", "conduction_offset_eV": "The film's conduction edge less the substrate's.", "work_of_separation_J_per_m2": "The energy to part the interface into two relaxed slabs, with the film still strained.", "shortest_distance_across_A": "The shortest distance between an atom of the substrate and one of the film.", "interface_dipole_eV": "How far joining raises the film's levels against the substrate's, from where a common vacuum level puts them.", "standard_errors": "Rough allowances for tied endings, a field in a slab, charge in r²SCAN's bands or a semimetal's gap on the k-mesh. They aren't statistical, and leave out the method's own error."}, "search": ["the learned potential PET-MAD, with D3's dispersion, relaxed 96 placings of 3 pairs of endings, and has a work of separation of 0.95 J/m² for this one", "Bi₂MoO₆ ends, before relaxing and in one cell of its face, in O₃, O at 0.6 Å, Bi₂O₂ at 1.4 Å, Bi₂Mo₂ at 1.7 Å (the cut goes through a plane of O₆, and leaves it partly filled, with O₃)", "Ga₂AsP ends, before relaxing and in one cell of its face, in Ga₂AsP, Ga₂AsP at 2.0 Å", "Ga₂AsP's indices are on its ordered cell's axes, and its (112) is the (110) face of its parent zincblende"], "other_endings": ["in the same DFT with Bi₂MoO₆ ending in another arrangement of the same planes, which ranks 0.02 J/m² behind: valence offset +2.84 eV, conduction offset +1.55 eV, dipole +0.32 eV and work of separation 0.93 J/m², with a bare ionisation energy of 7.92 eV for Bi₂MoO₆ and Ga–O nearest across (its joined cell's furthest atom, of O, moved 2.02 Å; less sure, for charge in r²SCAN's own bands, a rearranged joined cell and a rearranged bare slab)", "in the same DFT with Bi₂MoO₆ ending in O, BiO at 0.8 Å, BiMoO at 1.2 Å, O₅ at 2.4 Å (the cut goes through a plane of O₄, and leaves it partly filled, with O), which ranks 0.39 J/m² behind: valence offset +1.56 eV, conduction offset +0.27 eV, dipole +0.14 eV and work of separation 0.47 J/m², with a bare ionisation energy of 6.83 eV for Bi₂MoO₆ and P–O nearest across (its joined cell's furthest atom, of O, moved 0.85 Å; less sure, for next to no gap in the joined cell)", "another pair of endings ties with the first, in this ranking or in the potential's alone, so its values could have come first"], "bonding": "shortest distance across 1.93 Å (Ga–O, the film's atom first); contacts within 1.17 times their covalent radii and 0.7 Å of both atoms' shortest: Ga–O 4.5 per nm² at 1.93–2.04 Å, P–Bi 2.3 per nm² at 2.80–2.87 Å", "structure": {"cell_A": [[5.473, 0.0, 0.0], [0.0, 16.184, 0.0], [0.0, 0.0, 56.0]], "symbols": "O O O O O O Bi Bi Mo Mo Bi Bi O O O O O O O O O O O O Bi Bi Mo Mo Bi Bi O O O O O O O O O O O O Bi Bi Mo Mo Bi Bi O O O O O O O O O O O O Bi Bi Mo Mo Bi Bi O O O O O O O O O O O O Bi Bi Mo Mo Bi Bi O O O O O O O O O O O O Bi Bi Mo Mo Bi Bi O O O O O O O O O O O O Bi Bi Mo Mo Bi Bi O O O O O O Ga As P Ga Ga As P Ga Ga As P Ga Ga As P Ga Ga As P Ga Ga As P Ga Ga As P Ga Ga As P Ga Ga As P Ga Ga As P Ga Ga As P Ga Ga As P Ga Ga As P Ga Ga As P Ga Ga As P Ga Ga As P Ga Ga As P Ga Ga As P Ga Ga As P Ga Ga As P Ga Ga As P Ga Ga As P Ga Ga As P Ga Ga As P Ga", "substrate_atoms": 126, "positions_from_the_learned_potential_A": [[1.39, 3.94, 6.75], [0.9, 16.09, 6.86], [3.59, 8.0, 6.83], [3.85, 11.9, 7.21], [0.73, 13.33, 7.17], [3.81, 5.18, 7.44], [2.24, 14.82, 7.73], [5.08, 6.89, 7.66], [2.51, 4.05, 8.03], [5.3, 12.09, 8.12], [2.87, 9.38, 8.32], [0.13, 1.26, 8.32], [0.44, 10.42, 8.29], [2.94, 2.34, 8.37], [1.53, 4.75, 9.35], [1.91, 12.65, 9.37], [1.55, 16.08, 9.43], [4.35, 7.99, 9.41], [1.62, 8.06, 9.53], [4.31, 16.15, 9.49], [4.7, 12.69, 9.69], [4.22, 4.33, 9.91], [0.61, 2.37, 10.41], [3.39, 10.49, 10.4], [2.8, 1.18, 10.75], [0.12, 9.24, 10.79], [2.81, 12.21, 10.82], [0.11, 4.09, 10.94], [2.71, 6.74, 10.99], [5.45, 14.88, 11.02], [0.56, 5.87, 11.36], [3.24, 13.93, 11.36], [1.5, 11.82, 11.93], [2.05, 3.77, 12.02], [1.56, 0.03, 12.19], [4.35, 8.11, 12.19], [1.61, 8.12, 12.3], [4.28, 0.02, 12.31], [4.77, 3.78, 12.5], [4.2, 11.85, 12.59], [0.51, 13.89, 13.25], [3.34, 5.83, 13.32], [2.75, 14.92, 13.51], [0.08, 6.83, 13.53], [2.84, 4.06, 13.58], [0.1, 12.13, 13.67], [2.81, 9.36, 13.72], [0.02, 1.27, 13.74], [0.6, 10.36, 13.93], [3.25, 2.29, 14.0], [1.47, 4.33, 14.66], [2.03, 12.4, 14.76], [1.55, 16.16, 14.94], [4.35, 8.06, 14.95], [1.61, 8.06, 15.03], [4.28, 16.16, 15.04], [4.77, 12.4, 15.23], [4.2, 4.33, 15.33], [0.51, 2.29, 15.99], [3.34, 10.36, 16.06], [2.75, 1.27, 16.25], [0.08, 9.36, 16.27], [2.84, 12.13, 16.32], [0.1, 4.06, 16.41], [2.81, 6.83, 16.46], [0.02, 14.92, 16.48], [0.6, 5.83, 16.66], [3.25, 13.89, 16.73], [1.47, 11.85, 17.4], [2.03, 3.78, 17.49], [1.55, 0.02, 17.68], [4.35, 8.12, 17.69], [1.61, 8.12, 17.77], [4.28, 0.02, 17.78], [4.77, 3.78, 17.97], [4.2, 11.85, 18.07], [0.51, 13.89, 18.73], [3.34, 5.83, 18.8], [2.75, 14.92, 18.99], [0.08, 6.83, 19.0], [2.84, 4.06, 19.05], [0.1, 12.13, 19.15], [2.81, 9.36, 19.2], [0.02, 1.27, 19.21], [0.6, 10.36, 19.4], [3.25, 2.29, 19.47], [1.47, 4.33, 20.13], [2.03, 12.4, 20.23], [1.55, 16.12, 20.49], [4.32, 8.07, 20.45], [1.58, 8.1, 20.63], [4.31, 16.12, 20.51], [4.8, 12.41, 20.73], [4.26, 4.38, 20.83], [0.53, 2.24, 21.37], [3.26, 10.33, 21.44], [2.75, 1.29, 21.69], [5.45, 9.44, 21.69], [2.87, 12.14, 21.76], [0.14, 3.97, 21.88], [2.78, 6.92, 22.01], [5.45, 14.94, 21.95], [0.68, 5.67, 22.41], [3.4, 13.89, 22.26], [1.5, 12.06, 22.8], [2.21, 3.47, 22.8], [1.61, 0.28, 23.64], [4.37, 8.13, 23.2], [1.64, 8.1, 23.66], [4.33, 0.09, 23.26], [4.74, 3.47, 23.36], [4.34, 11.47, 23.38], [0.13, 13.93, 24.34], [3.3, 5.74, 24.26], [2.97, 14.98, 24.42], [0.03, 6.79, 24.61], [2.81, 4.04, 24.4], [5.37, 12.19, 24.66], [2.98, 9.44, 24.75], [0.01, 1.37, 24.96], [1.24, 11.2, 25.12], [3.78, 3.17, 25.72], [1.26, 3.99, 25.17], [4.23, 8.04, 25.92], [4.09, 16.16, 25.93], [4.24, 12.03, 26.04], [0.16, 9.68, 48.59], [4.53, 11.77, 49.25], [4.57, 7.65, 49.13], [0.25, 13.78, 48.56], [3.32, 7.64, 47.11], [2.0, 9.72, 47.04], [1.99, 13.75, 47.0], [3.35, 11.78, 47.08], [0.57, 13.73, 45.08], [4.7, 7.7, 45.07], [4.7, 11.74, 45.09], [0.59, 9.75, 45.03], [3.33, 11.72, 43.15], [1.98, 13.77, 43.11], [1.99, 9.72, 43.11], [3.33, 7.73, 43.07], [0.6, 9.71, 41.19], [4.72, 11.76, 41.15], [4.73, 7.71, 41.15], [0.6, 13.81, 41.11], [3.33, 7.7, 39.23], [1.98, 9.74, 39.19], [1.99, 13.79, 39.19], [3.33, 11.79, 39.15], [0.6, 13.78, 37.27], [4.72, 7.73, 37.23], [4.73, 11.78, 37.23], [0.6, 9.78, 37.19], [3.33, 11.76, 35.31], [1.98, 13.81, 35.27], [1.99, 9.77, 35.27], [3.33, 7.77, 35.23], [0.6, 9.75, 33.34], [4.72, 11.8, 33.31], [4.73, 7.75, 33.31], [0.6, 5.76, 33.27], [3.34, 7.73, 31.37], [1.98, 9.78, 31.34], [1.98, 13.82, 31.36], [3.34, 11.83, 31.31], [0.62, 13.82, 29.38], [4.83, 7.73, 29.47], [4.76, 11.84, 29.42], [0.6, 9.83, 29.29], [3.21, 11.88, 27.65], [1.88, 5.82, 27.3], [2.11, 9.75, 27.48], [3.35, 7.75, 27.61], [0.16, 1.59, 48.59], [4.53, 3.67, 49.25], [4.57, 15.74, 49.13], [0.25, 5.69, 48.56], [3.32, 15.74, 47.11], [2.0, 1.63, 47.04], [1.99, 5.66, 47.0], [3.35, 3.69, 47.08], [0.57, 5.64, 45.08], [4.7, 15.79, 45.07], [4.7, 3.64, 45.09], [0.59, 1.66, 45.03], [3.33, 3.63, 43.15], [1.98, 5.68, 43.11], [1.99, 1.63, 43.11], [3.33, 15.82, 43.07], [0.6, 1.62, 41.19], [4.72, 3.67, 41.15], [4.73, 15.8, 41.15], [0.6, 5.71, 41.11], [3.33, 15.79, 39.23], [1.98, 1.65, 39.19], [1.99, 5.7, 39.19], [3.33, 3.7, 39.15], [0.6, 5.68, 37.27], [4.72, 15.82, 37.23], [4.73, 3.69, 37.23], [0.6, 1.69, 37.19], [3.33, 3.67, 35.31], [1.98, 5.72, 35.27], [1.99, 1.67, 35.27], [3.33, 15.86, 35.23], [0.6, 1.66, 33.34], [4.72, 3.71, 33.31], [4.73, 15.84, 33.31], [0.6, 13.85, 33.27], [3.29, 15.81, 31.41], [1.96, 1.7, 31.35], [1.99, 5.72, 31.35], [3.33, 3.74, 31.3], [0.65, 5.67, 29.37], [4.68, 15.84, 29.45], [4.66, 3.72, 29.33], [0.48, 1.73, 29.39], [3.03, 3.6, 27.54], [1.82, 13.85, 27.3], [1.7, 1.63, 27.43], [3.14, 15.93, 27.59]], "relaxed_positions_A": [[1.39, 3.94, 6.75], [0.9, 16.09, 6.86], [3.59, 8.0, 6.83], [3.85, 11.9, 7.21], [0.73, 13.33, 7.17], [3.81, 5.18, 7.44], [2.24, 14.82, 7.73], [5.08, 6.89, 7.66], [2.51, 4.05, 8.03], [5.3, 12.09, 8.12], [2.87, 9.38, 8.32], [0.13, 1.26, 8.32], [0.44, 10.42, 8.29], [2.94, 2.34, 8.37], [1.53, 4.75, 9.35], [1.91, 12.65, 9.37], [1.55, 16.08, 9.43], [4.35, 7.99, 9.41], [1.62, 8.06, 9.53], [4.31, 16.15, 9.49], [4.7, 12.69, 9.69], [4.22, 4.33, 9.91], [0.61, 2.37, 10.41], [3.39, 10.49, 10.4], [2.8, 1.18, 10.75], [0.12, 9.24, 10.79], [2.81, 12.21, 10.82], [0.11, 4.09, 10.94], [2.71, 6.74, 10.99], [5.45, 14.88, 11.02], [0.56, 5.87, 11.36], [3.24, 13.93, 11.36], [1.5, 11.82, 11.93], [2.05, 3.77, 12.02], [1.56, 0.03, 12.19], [4.35, 8.11, 12.19], [1.61, 8.12, 12.3], [4.28, 0.02, 12.31], [4.77, 3.78, 12.5], [4.2, 11.85, 12.59], [0.51, 13.89, 13.25], [3.34, 5.83, 13.32], [2.75, 14.92, 13.51], [0.08, 6.83, 13.53], [2.84, 4.06, 13.58], [0.1, 12.13, 13.67], [2.81, 9.36, 13.72], [0.02, 1.27, 13.74], [0.6, 10.36, 13.93], [3.25, 2.29, 14.0], [1.47, 4.33, 14.66], [2.03, 12.4, 14.76], [1.55, 16.16, 14.94], [4.35, 8.06, 14.95], [1.61, 8.06, 15.03], [4.28, 16.16, 15.04], [4.77, 12.4, 15.23], [4.2, 4.33, 15.33], [0.51, 2.29, 15.99], [3.34, 10.36, 16.06], [2.75, 1.27, 16.25], [0.08, 9.36, 16.27], [2.84, 12.13, 16.32], [0.1, 4.06, 16.41], [2.81, 6.83, 16.46], [0.02, 14.92, 16.48], [0.6, 5.83, 16.66], [3.25, 13.89, 16.73], [1.47, 11.85, 17.4], [2.03, 3.78, 17.49], [1.55, 0.02, 17.68], [4.35, 8.12, 17.69], [1.61, 8.12, 17.77], [4.28, 0.02, 17.78], [4.77, 3.78, 17.97], [4.2, 11.85, 18.07], [0.51, 13.89, 18.73], [3.34, 5.83, 18.8], [2.75, 14.92, 18.99], [0.08, 6.83, 19.0], [2.84, 4.06, 19.05], [0.1, 12.13, 19.15], [2.81, 9.36, 19.2], [0.02, 1.27, 19.21], [0.6, 10.36, 19.4], [3.25, 2.29, 19.47], [1.47, 4.33, 20.13], [2.03, 12.4, 20.23], [1.56, 16.13, 20.45], [4.32, 8.05, 20.42], [1.58, 8.09, 20.61], [4.33, 16.12, 20.5], [4.78, 12.38, 20.7], [4.25, 4.38, 20.81], [0.48, 2.25, 21.37], [3.26, 10.31, 21.43], [2.81, 1.24, 21.74], [5.4, 9.43, 21.73], [2.85, 12.12, 21.78], [0.11, 3.97, 21.88], [2.75, 6.91, 22.02], [5.58, 15.02, 22.0], [0.67, 5.67, 22.37], [3.38, 13.84, 22.28], [1.44, 12.01, 22.79], [2.17, 3.49, 22.81], [1.62, 0.11, 23.36], [4.34, 8.12, 23.18], [1.58, 8.11, 23.67], [4.32, 0.09, 23.22], [4.69, 3.54, 23.37], [4.32, 11.45, 23.38], [0.07, 13.94, 24.32], [3.16, 5.74, 24.31], [3.03, 14.97, 24.38], [0.0, 6.81, 24.63], [2.8, 4.01, 24.41], [5.35, 12.2, 24.65], [2.9, 9.47, 24.82], [-0.05, 1.54, 25.19], [1.25, 11.23, 25.12], [3.83, 3.14, 25.76], [1.28, 3.83, 25.22], [4.24, 8.05, 25.93], [4.01, 16.26, 25.94], [4.22, 12.02, 26.02], [0.12, 9.69, 48.61], [4.49, 11.77, 49.27], [4.53, 7.66, 49.14], [0.21, 13.78, 48.57], [3.28, 7.65, 47.13], [1.96, 9.73, 47.05], [1.95, 13.76, 47.01], [3.31, 11.79, 47.09], [0.53, 13.74, 45.09], [4.66, 7.71, 45.09], [4.66, 11.74, 45.1], [0.55, 9.76, 45.04], [3.3, 11.73, 43.16], [1.94, 13.78, 43.12], [1.95, 9.73, 43.12], [3.29, 7.73, 43.09], [0.56, 9.72, 41.2], [4.68, 11.76, 41.16], [4.69, 7.72, 41.16], [0.56, 13.81, 41.12], [3.3, 7.7, 39.24], [1.94, 9.75, 39.2], [1.95, 13.8, 39.2], [3.29, 11.8, 39.16], [0.56, 13.78, 37.28], [4.68, 7.74, 37.24], [4.69, 11.79, 37.24], [0.56, 9.79, 37.2], [3.3, 11.77, 35.32], [1.94, 13.82, 35.28], [1.95, 9.77, 35.28], [3.29, 7.78, 35.24], [0.56, 9.76, 33.36], [4.68, 11.81, 33.32], [4.69, 7.76, 33.32], [0.56, 5.76, 33.28], [3.3, 7.72, 31.4], [1.96, 9.79, 31.34], [1.94, 13.83, 31.36], [3.31, 11.85, 31.32], [0.59, 13.83, 29.39], [4.81, 7.72, 29.49], [4.73, 11.83, 29.42], [0.57, 9.83, 29.33], [3.19, 11.89, 27.65], [1.86, 5.82, 27.3], [2.09, 9.73, 27.49], [3.35, 7.74, 27.63], [0.12, 1.6, 48.61], [4.49, 3.68, 49.27], [4.53, 15.75, 49.14], [0.21, 5.69, 48.57], [3.28, 15.74, 47.13], [1.96, 1.64, 47.05], [1.95, 5.67, 47.01], [3.31, 3.69, 47.09], [0.53, 5.65, 45.09], [4.66, 15.8, 45.09], [4.66, 3.65, 45.1], [0.55, 1.67, 45.04], [3.3, 3.64, 43.16], [1.94, 5.69, 43.12], [1.95, 1.64, 43.12], [3.29, 15.83, 43.09], [0.56, 1.62, 41.2], [4.68, 3.67, 41.16], [4.69, 15.81, 41.16], [0.56, 5.72, 41.12], [3.3, 15.8, 39.24], [1.94, 1.66, 39.2], [1.95, 5.71, 39.2], [3.29, 3.71, 39.16], [0.56, 5.69, 37.28], [4.68, 15.83, 37.24], [4.69, 3.69, 37.24], [0.56, 1.7, 37.2], [3.3, 3.68, 35.32], [1.94, 5.73, 35.28], [1.95, 1.68, 35.28], [3.29, 15.87, 35.24], [0.56, 1.67, 33.36], [4.68, 3.71, 33.32], [4.69, 15.85, 33.32], [0.56, 13.86, 33.28], [3.26, 15.81, 31.43], [1.93, 1.7, 31.36], [1.96, 5.73, 31.37], [3.28, 3.76, 31.33], [0.65, 5.67, 29.39], [4.62, 15.83, 29.45], [4.62, 3.74, 29.36], [0.41, 1.73, 29.46], [3.02, 3.63, 27.56], [1.76, 13.83, 27.27], [1.66, 1.65, 27.49], [3.07, 15.9, 27.59]], "largest_force_eV_per_A": 0.072}, "notes_on_the_results": {"warnings": ["Bi₂MoO₆'s bare levels, and so the dipole, are those of its partly filled plane, and may be far from a real surface's. So may the line-up, where the crystals hardly bond.", "The joined cell has rearranged, moving an atom of O in Bi₂MoO₆ by 2.6 Å, and another search could end elsewhere.", "Alone, the slab of Bi₂MoO₆ has rearranged, moving an atom of O by 2.8 Å. Its bare levels are that slab's, and the work is measured against it."]}, "run_times": ["structure search with the learned potential PET-MAD and D3 (222 atoms): 1,046 s on 16 vCPUs (Intel Xeon).", "r²SCAN+rVV10 potentials and edges of a bulk crystal in our DFT code, 2 runs (4 to 36 atoms): 7 to 11 s each on 16 vCPUs (AMD EPYC, Intel Xeon).", "HSE06 band edges of a bulk crystal in our DFT code (36 atoms): 47 s on 60 vCPUs (AMD EPYC).", "HSE06 band edges of a bulk crystal in our DFT code (4 atoms): 6 s on 16 vCPUs (AMD EPYC).", "r²SCAN+rVV10 relaxation of a slab in our DFT code, 7 runs (96 to 222 atoms): 163 to 2,464 s each on 16 vCPUs (AMD EPYC, Intel Xeon).", "r²SCAN+rVV10 single point of a slab in our DFT code, 7 runs (96 to 222 atoms): 66 to 882 s each on 16 vCPUs (AMD EPYC, Intel Xeon)."]}